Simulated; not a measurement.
{"series": "Core-level shifts of Hf in rhombohedral LaAlO₃", "what_changes": "its site, its partner and the charge", "about": "These values are gathered from the members' own records, and the series may have further members that aren't given here. A pair of members is compared in the methods that have both. The methods disagree on it if two put it in opposite orders, each by more than any stated margin, and it's otherwise too close to tell if one is within that margin. Signs are counted likewise. A percentage is null where the mean size is within the margin. Agreement between methods doesn't show that they're right.", "quantities": [{"quantity": "its Hf 4f shift, against the line of Hf_Al(+1) in the same crystal, in eV", "methods_and_checks": ["Each is a ΔSCF shift in VASP, with a whole core hole, on r²SCAN's structure in a cell of 160 sites, and is positive for a higher binding energy. A small v is a vacancy. This method missed its lab check: r²SCAN's shifts of hosts' atoms were a mean 56% off those measured for the same bonds at surfaces, at interfaces and in films, mostly too large at charged defects and too small at neutral ones, and its shifts of guests were 89% off. That of Si–H in silicon had the wrong sign, and no metal's line was checked. In our tests on a few gas molecules, this PAW file for Hf, with its frozen core, made Hf 4f shifts from the HfO₂ molecule's line about 0.3 eV (19%) larger than all-electron ΔSCF's in PySCF."], "members": [{"member": "Ca_La–Hf_Al(0)", "note": "The Hf has 6 O at 2.00 to 2.04 Å.", "r²SCAN": -0.15, "HSE06": -0.15, "PBEsol": -0.14}, {"member": "Hf_Al–H_i(0)", "note": "The Hf has 1 H at 1.88 Å and 6 O at 2.02 to 2.10 Å.", "r²SCAN": -0.44, "HSE06": -0.5, "PBEsol": -0.41}, {"member": "Hf_Al–Mg_Al(0)", "note": "The Hf has 6 O at 1.98 to 2.03 Å.", "r²SCAN": -0.22, "HSE06": -0.23, "PBEsol": -0.21}, {"member": "Hf_Al–N_O(+2)", "note": "The Hf has 5 O at 2.01 to 2.03 Å and 1 N at 2.13 Å.", "r²SCAN": 0.22, "HSE06": 0.23, "PBEsol": 0.2}, {"member": "Hf_Al–N_O(0)", "note": "The Hf has 1 N at 1.98 Å and 5 O at 2.03 to 2.09 Å.", "r²SCAN": -0.85, "HSE06": -0.89, "PBEsol": -0.79}, {"member": "Hf_Al–Si_Al(+2)", "note": "The Hf has 6 O at 2.01 to 2.06 Å.", "r²SCAN": 0.21, "HSE06": 0.22, "PBEsol": 0.2}, {"member": "Hf_Al–Sr_La(0)", "note": "The Hf has 6 O at 2.00 to 2.03 Å.", "r²SCAN": -0.14, "HSE06": -0.14, "PBEsol": -0.13}, {"member": "Hf_Al–v_Al(-2)", "note": "The Hf has 6 O at 1.96 to 2.03 Å.", "r²SCAN": -0.53, "HSE06": -0.55, "PBEsol": -0.51}, {"member": "Hf_Al–v_La(-2)", "note": "The Hf has 6 O at 1.97 to 2.07 Å.", "r²SCAN": -0.35, "HSE06": -0.36, "PBEsol": -0.33}, {"member": "Hf_Al–v_O(+1)", "note": "The Hf has 5 O at 2.01 to 2.03 Å.", "r²SCAN": -0.11, "HSE06": -0.14, "PBEsol": -0.02}], "agreement": {"margin": 0.1, "all methods": {"on_each_member's_sign": {"agree": 9, "disagree": 0, "too_close_to_tell": 1}, "on_each_pair's_order": {"agree": 36, "disagree": 0, "too_close_to_tell": 9}}, "HSE06 against r²SCAN": {"on_each_member's_sign": {"agree": 10, "disagree": 0}, "on_each_pair's_order": {"agree": 36, "disagree": 0, "too_close_to_tell": 9}, "mean_difference": -0.015, "mean_absolute_difference_as_percent_of_the_mean_size": 5.9, "mean_absolute_difference_in_changes_between_members_as_percent_of_their_mean_size": 6.9}, "PBEsol against r²SCAN": {"on_each_member's_sign": {"agree": 9, "disagree": 0, "too_close_to_tell": 1}, "on_each_pair's_order": {"agree": 37, "disagree": 0, "too_close_to_tell": 8}, "mean_difference": 0.022, "mean_absolute_difference_as_percent_of_the_mean_size": 8.7, "mean_absolute_difference_in_changes_between_members_as_percent_of_their_mean_size": 9.4}}}]}